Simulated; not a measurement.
{"title": "Sn (adatom) + Si (top layer) → Sn (top layer) + Si (adatom), on Si(001)-2×1, strained by −1.5% in its plane", "sort": "incorporation of an adatom", "process": "epitaxy on Si from the vapour, or its doping, pretreatment or contamination", "equation": "Sn (adatom) + Si (top layer) → Sn (top layer) + Si (adatom)", "surface": "Si(001)-2×1, strained by −1.5% in its plane: rows of dimers, eight to a cell. It is clean.", "series": [{"series": "incorporation of an adatom, as the strain changes (dopant: Sn; crystal: Si; face: (001)-2×1; cover: none)", "what_changes": "the strain", "here": "strained by −1.5% in its plane"}, {"series": "incorporation of an adatom, as the dopant changes (crystal: Si; face: (001)-2×1; cover: none; strain: strained by −1.5% in its plane)", "what_changes": "the dopant", "here": "Sn"}], "method": {"slab": "The slab has 7 atomic layers, and was built, before its strain, at the bulk's r²SCAN+rVV10 lattice constants. Its lowest two layers are held, as is the underside's ending of H. The top's reconstruction and cover were chosen, and weren't tested against others. For this record DFT relaxed all but the 64 held atoms of the slab's 145 (SnSi₁₁₂H₃₂), in a periodic cell of 15.14 by 15.14 Å at 90° (2.29 nm²) that is 25 Å high.", "dft": "Plane-wave PAW DFT in our DFT code, with a cutoff of 510 eV (around which the plane waves fade out), the single k-point (0.25, 0.25), Gaussian smearing of 0.02 eV and a dipole correction. Structures were converged on r²SCAN+rVV10's own forces, to 0.03 eV/Å unless a doubt says otherwise, by our optimiser, in which a learned potential only chooses the next point. Each energy is then a single point with a search for lower electronic states, magnetic ones included. The values in HSE06-D3(BJ), rev-vdW-DF2 and RPBE are such single points on r²SCAN+rVV10's structures, and not those methods' own minima or saddles. RPBE has no dispersion term, so can put a state that dispersion binds, as it does a large adsorbed molecule, far too high.", "search": "Where a state's sites or forms were searched, that was done with the potential PET-MAD (PET-MAD-S 1.6, learned from r²SCAN without spin), with D3(BJ) added. DFT relaxed the lowest few, and its lowest is given, passing over any that were seen to have split or swapped atoms. A lower form may exist."}, "known_errors": ["This sort of energy hasn't been checked against measurements.", "On our structures, mostly of non-metals, VASP's single points repeated 133 of r²SCAN+rVV10's barriers to 0.008 eV on average (1% of their mean size), and 159 reaction energies to 0.012 eV (1%). A finer k-mesh moved such values by under 0.01 eV on average (under 1%), and by 0.17 eV at most.", "Energies are electronic ones, extrapolated to no smearing, with no zero-point, thermal or entropy terms and no spin–orbit coupling. They hold for this slab and coverage, and the slab's size wasn't varied for this case."], "values": [{"quantity": "incorporation energy", "definition": "The change in energy as an adatom of Sn and one Si atom of the top layer swap roles, which is negative where that is favoured. Each adatom is in the lowest place that was found near the site, other than those in which it enters the lattice, which can be lower. No path between the two was calculated.", "eV": {"r²SCAN+rVV10": 0.23, "HSE06-D3(BJ)": 0.25, "rev-vdW-DF2": 0.25, "RPBE": 0.28}, "agreement": "The slab's 3 methods with dispersion agree on the sign, and span 0.02 eV, or 9% of r²SCAN+rVV10's value. RPBE, without dispersion, has the same sign as r²SCAN+rVV10."}], "notes": ["HSE06-D3(BJ)'s values are less sure, since the program warned of the state “Sn as an adatom” and the state “Sn in the top layer, and the Si atom that it displaced as an adatom nearby” (dispersion reference change)."], "states": {"about": "All of these are r²SCAN+rVV10's, unless a key names another method. An atom's number is its place in the cell, and a bonded neighbour is any atom within about 1.3 times the sum of the covalent radii, which at a saddle can be a mere contact. Bader's charges are left out where their basins were doubtful, and on a slab with covalent bonds between like atoms, where their signs can mislead. Löwdin's are on another scale, and are too positive by the electrons that their orbitals miss, as their mean shows. A slab's gap and edges are those of the whole thin slab at its k-points, surface states and underside included, so they aren't the material's own. Those points omit Γ, so they can overstate even the slab's gap, and serve only to compare states. The dipole is the whole cell's, and is positive where its positive end is on top.", "each": [{"state": "Sn as an adatom", "formula": "SnSi₁₁₂H₃₂", "forms_relaxed_by_dft": 7, "bonded_neighbours_Å": {"Sn145": "Si6 2.64, Si10 2.71, Si22 2.80", "Si11": "Si27 2.31, Si23 2.32, Si12 2.34"}, "loewdin_charges_e": {"Sn145": 0.24, "Si11": 0.25, "mean of all atoms": 0.04}, "gap_eV": {"r²SCAN+rVV10": 0.62, "HSE06-D3(BJ)": 0.97}, "band_edges_from_the_vacuum_eV": {"r²SCAN+rVV10": {"highest_filled": -5.15, "lowest_empty": -4.53}, "HSE06-D3(BJ)": {"highest_filled": -5.28, "lowest_empty": -4.32}}, "dipole_e_Å": -0.14, "positions_Å": "Si6 2.95 3.87 15.11; Si10 3.13 7.49 15.17; Si11 8.54 7.57 14.62; Si12 10.76 7.56 15.38; Si22 3.69 5.68 13.68; Si23 7.64 5.57 13.87; Si27 7.68 9.59 13.89; Sn145 4.61 5.53 16.32"}, {"state": "Sn in the top layer, and the Si atom that it displaced as an adatom nearby", "formula": "SnSi₁₁₂H₃₂", "forms_relaxed_by_dft": 8, "bonded_neighbours_Å": {"Si145": "Si10 2.35, Si14 2.38, Si26 2.40", "Sn11": "Si27 2.67, Si23 2.67, Si12 2.69"}, "loewdin_charges_e": {"Si145": 0.0, "Sn11": 0.06, "mean of all atoms": 0.04}, "gap_eV": {"r²SCAN+rVV10": 0.62, "HSE06-D3(BJ)": 0.97}, "band_edges_from_the_vacuum_eV": {"r²SCAN+rVV10": {"highest_filled": -5.23, "lowest_empty": -4.61}, "HSE06-D3(BJ)": {"highest_filled": -5.38, "lowest_empty": -4.4}}, "dipole_e_Å": -0.21, "positions_Å": "Si10 2.86 7.71 15.09; Sn11 8.01 7.60 15.80; Si12 10.48 7.55 14.72; Si14 3.08 11.22 15.16; Si23 7.63 5.77 13.90; Si26 3.76 9.48 13.64; Si27 7.61 9.41 13.88; Si145 4.30 9.34 15.98"}]}, "run_times": ["relaxations with the learned potential PET-MAD and D3(BJ), 2 runs (145 atoms): 196 to 375 s each on 8 vCPUs (Intel Xeon).", "r²SCAN+rVV10 relaxation in our DFT code, with the learned potential PET-MAD choosing the steps, 15 runs (145 atoms): 72 to 159 s each on 16 vCPUs (AMD EPYC, Intel Xeon).", "r²SCAN+rVV10 single point in our DFT code, with a search for lower electronic states, 15 runs (145 atoms): 131 to 263 s each on 16 vCPUs (AMD EPYC, Intel Xeon).", "rev-vdW-DF2 single point in our DFT code, with a search for lower electronic states, 2 runs (145 atoms): 69 to 79 s each on 16 vCPUs (AMD EPYC).", "RPBE single point in our DFT code, with a search for lower electronic states, 2 runs (145 atoms): 67 to 95 s each on 16 vCPUs (AMD EPYC).", "HSE06-D3(BJ) single point in our DFT code, with a search for lower electronic states, 2 runs (145 atoms): 23 to 27 s each on one H200."]}